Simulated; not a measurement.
{"formula": "HfRuSi2", "space_group": "Immm", "property": "plasma frequency and Fermi velocity", "method": {"name": "r²SCAN", "program": "The DFT code and BoltzTraP2 26.3.1", "known_error": "In our tests on 28 metals, its plasma frequencies missed the measured ones by 13% in the median and were mostly too high, most of all in the magnets Fe and FeSn, at 1.7 and 2.6 times the measured."}, "notes": ["BoltzTraP2 interpolated the bands from 5503 irreducible k-points. The sums over the Fermi surface are at 300 K, without spin–orbit coupling. The plasma frequency is Drude's, unscreened. All electrons are taken to have one mean free path λ, which isn't calculated. Correlations that make electrons heavier are left out."], "values": {"plasma_frequency_eV": 2.26, "rms_fermi_velocity_1e5_m_per_s": 3.08, "resistivity_times_mean_free_path_1e-16_ohm_m2": 32.8, "lowest_plasma_frequency_eV": 1.73, "highest_plasma_frequency_eV": 3.04, "resistivity_times_mean_free_path_along_best_axis_1e-16_ohm_m2": 19.5, "resistivity_times_mean_free_path_along_worst_axis_1e-16_ohm_m2": 50.9}, "structure": {"cell": {"a": 5.376, "b": 7.769, "c": 17.282}, "sites": [["Hf", "4i", 0, 0, 0.1393], ["Hf", "8l", 0, 0.2584, 0.4054], ["Ru", "4g", 0, 0.2549, 0], ["Ru", "8k", 0.25, 0.25, 0.25], ["Si", "4e", 0.2684, 0, 0], ["Si", "4f", 0.277, 0.5, 0], ["Si", "4i", 0, 0, 0.2986], ["Si", "4j", 0.5, 0, 0.2072], ["Si", "8l", 0, 0.3512, 0.138]], "relaxed_in": "r²SCAN", "starting_structure": "a guess, made by putting other elements into another crystal's structure, and relaxing or resizing it with learned potentials"}, "ground_state": {"method": "r²SCAN", "program": "dft", "energy_above_hull_meV_per_atom": 31, "magnetic_order": "none"}, "notes_on_the_results": {"notes": ["The plasma frequency is 3.04 eV along b, 1.74 along c and 1.73 along a, with a root mean square of 2.26. On their own k-mesh, these sums have 0.31 states per eV and atom at the Fermi level.", "The resistivity times λ is 19.5 × 10⁻¹⁶ Ω m² along b, 48.9 along c and 50.9 along a, with a harmonic mean of 32.8."]}, "run_times": {"this_property": ["r²SCAN single point with band energies, 17 runs (24 atoms, 135 k-points): from 12 s (bands at 48 k-points) to 4.7 min (bands at 937 k-points) on 16 vCPUs, summing to 37 min.", "BoltzTraP2, band interpolation and Boltzmann transport, 5 runs (24 atoms, 9 bands): from 3 s (48 irreducible k-points) to 22 s (1,874 irreducible k-points) on 4 vCPUs (AMD EPYC), summing to 38 s.", "BoltzTraP2, band interpolation and Boltzmann transport (24 atoms, 9 bands, 5,503 irreducible k-points): 2.1 min on 32 vCPUs (AMD EPYC).", "Together these used 11 vCPU-hours."]}}